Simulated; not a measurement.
{"series": "Ordered monolayers: R = dodecyl; bare GaN(10-10); 4.06 molecules per nm²", "what_changes": "the head", "about": "These values are gathered from the members' own records, and the series may have further members that aren't given here. A pair of members is compared in the methods that have both. The methods disagree on it if two put it in opposite orders, each by more than any stated margin, and it's otherwise too close to tell if one is within that margin. Signs are counted likewise. A percentage is null where the mean size is within the margin. Agreement between methods doesn't show that they're right.", "quantities": [{"quantity": "the energy of the equation, per molecule, in eV", "methods_and_checks": ["Plane-wave PAW DFT in VASP 6.6.1, at 0 K with no vibrations. rev-vdW-DF2 relaxed the structures, and r²SCAN+rVV10, optB88-vdW and BEEF-vdW are single points on those. These calculations missed our marks against measured monolayers, as their changes of work function are off by 69 to 87%, mostly too negative, and their energies are unchecked. A second, harder search of 55 random layers found a packing over 0.1 eV lower for 3 of them, by up to 0.3 eV (16%). It moved their changes of work function, which depend strongly on the packing, by about 0.14 eV (12%) on average, and by up to 1.6 eV."], "members": [{"member": "R–COOH → RCOO* + H*", "rev-vdW-DF2": -3.95, "r²SCAN+rVV10": -4.21, "optB88-vdW": -4.49, "BEEF-vdW": -3.58}, {"member": "R–NH₂ → RNH₂*", "note": "Protons moved as it relaxed. In each cell the molecules have given 1 to the face, where by the equation they give none. The values are of the relaxed structure.", "rev-vdW-DF2": -2.81, "r²SCAN+rVV10": -3.0, "optB88-vdW": -3.29, "BEEF-vdW": -2.28}, {"member": "R–PO(OH)₂ → RPO₃H* + H*", "note": "Protons moved as it relaxed. In each cell the molecules have given 3 to the face, where by the equation they give 2. The values are of the relaxed structure.", "rev-vdW-DF2": -5.18, "r²SCAN+rVV10": -5.53, "optB88-vdW": -5.76, "BEEF-vdW": -4.7}, {"member": "R–SH → RS* + H*", "rev-vdW-DF2": -3.66, "r²SCAN+rVV10": -3.88, "optB88-vdW": -4.14, "BEEF-vdW": -3.19}, {"member": "R–SO₃H → RSO₃* + H*", "rev-vdW-DF2": -4.35, "r²SCAN+rVV10": -4.7, "optB88-vdW": -4.94, "BEEF-vdW": -3.86}], "agreement": {"margin": 0.1, "all methods": {"on_each_member's_sign": {"agree": 5, "disagree": 0}, "on_each_pair's_order": {"agree": 10, "disagree": 0}}, "r²SCAN+rVV10 against rev-vdW-DF2": {"on_each_member's_sign": {"agree": 5, "disagree": 0}, "on_each_pair's_order": {"agree": 10, "disagree": 0}, "mean_difference": -0.274, "mean_absolute_difference_as_percent_of_the_mean_size": 6.9, "mean_absolute_difference_in_changes_between_members_as_percent_of_their_mean_size": 8.3}, "optB88-vdW against rev-vdW-DF2": {"on_each_member's_sign": {"agree": 5, "disagree": 0}, "on_each_pair's_order": {"agree": 10, "disagree": 0}, "mean_difference": -0.534, "mean_absolute_difference_as_percent_of_the_mean_size": 13.4, "mean_absolute_difference_in_changes_between_members_as_percent_of_their_mean_size": 5.9}, "BEEF-vdW against rev-vdW-DF2": {"on_each_member's_sign": {"agree": 5, "disagree": 0}, "on_each_pair's_order": {"agree": 10, "disagree": 0}, "mean_difference": 0.468, "mean_absolute_difference_as_percent_of_the_mean_size": 11.7, "mean_absolute_difference_in_changes_between_members_as_percent_of_their_mean_size": 6.3}}}, {"quantity": "the change of work function, in eV", "methods_and_checks": ["Plane-wave PAW DFT in VASP 6.6.1, at 0 K with no vibrations. rev-vdW-DF2 relaxed the structures, and r²SCAN+rVV10, optB88-vdW and BEEF-vdW are single points on those. These calculations missed our marks against measured monolayers, as their changes of work function are off by 69 to 87%, mostly too negative, and their energies are unchecked. A second, harder search of 55 random layers found a packing over 0.1 eV lower for 3 of them, by up to 0.3 eV (16%). It moved their changes of work function, which depend strongly on the packing, by about 0.14 eV (12%) on average, and by up to 1.6 eV."], "members": [{"member": "R–COOH → RCOO* + H*", "rev-vdW-DF2": -0.93, "r²SCAN+rVV10": -0.89, "optB88-vdW": -0.92, "BEEF-vdW": -0.8}, {"member": "R–NH₂ → RNH₂*", "note": "Protons moved as it relaxed. In each cell the molecules have given 1 to the face, where by the equation they give none. The values are of the relaxed structure.", "rev-vdW-DF2": -1.83, "r²SCAN+rVV10": -1.8, "optB88-vdW": -1.83, "BEEF-vdW": -1.75}, {"member": "R–PO(OH)₂ → RPO₃H* + H*", "note": "Protons moved as it relaxed. In each cell the molecules have given 3 to the face, where by the equation they give 2. The values are of the relaxed structure.", "rev-vdW-DF2": 0.51, "r²SCAN+rVV10": 0.63, "optB88-vdW": 0.53, "BEEF-vdW": 0.69}, {"member": "R–SH → RS* + H*", "rev-vdW-DF2": -0.87, "r²SCAN+rVV10": -0.81, "optB88-vdW": -0.86, "BEEF-vdW": -0.75}, {"member": "R–SO₃H → RSO₃* + H*", "rev-vdW-DF2": -0.1, "r²SCAN+rVV10": -0.02, "optB88-vdW": -0.09, "BEEF-vdW": 0.03}], "agreement": {"margin": 0.3, "all methods": {"on_each_member's_sign": {"agree": 4, "disagree": 0, "too_close_to_tell": 1}, "on_each_pair's_order": {"agree": 9, "disagree": 0, "too_close_to_tell": 1}}, "r²SCAN+rVV10 against rev-vdW-DF2": {"on_each_member's_sign": {"agree": 4, "disagree": 0, "too_close_to_tell": 1}, "on_each_pair's_order": {"agree": 9, "disagree": 0, "too_close_to_tell": 1}, "mean_difference": 0.066, "mean_absolute_difference_as_percent_of_the_mean_size": 7.8, "mean_absolute_difference_in_changes_between_members_as_percent_of_their_mean_size": 4.0}, "optB88-vdW against rev-vdW-DF2": {"on_each_member's_sign": {"agree": 4, "disagree": 0, "too_close_to_tell": 1}, "on_each_pair's_order": {"agree": 9, "disagree": 0, "too_close_to_tell": 1}, "mean_difference": 0.01, "mean_absolute_difference_as_percent_of_the_mean_size": 1.2, "mean_absolute_difference_in_changes_between_members_as_percent_of_their_mean_size": 0.7}, "BEEF-vdW against rev-vdW-DF2": {"on_each_member's_sign": {"agree": 4, "disagree": 0, "too_close_to_tell": 1}, "on_each_pair's_order": {"agree": 9, "disagree": 0, "too_close_to_tell": 1}, "mean_difference": 0.128, "mean_absolute_difference_as_percent_of_the_mean_size": 15.1, "mean_absolute_difference_in_changes_between_members_as_percent_of_their_mean_size": 3.8}}}]}